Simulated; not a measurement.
{"series": "Pairs of Ga on a site of Si with a defect on a site of Si in silicon, at the charge -2", "what_changes": "the partner", "about": "These values are gathered from the members' own records, and the series may have further members that aren't given here. A pair of members is compared in the methods that have both. The methods disagree on it if two put it in opposite orders, each by more than any stated margin, and it's otherwise too close to tell if one is within that margin. Signs are counted likewise. A percentage is null where the mean size is within the margin. Agreement between methods doesn't show that they're right.", "quantities": [{"quantity": "the relaxation volume with the Fermi level tied to the valence band's edge, in Å³", "methods_and_checks": ["Plane-wave PAW DFT, from supercells' stresses, with each method on its own lattice. Against measurements, and as a share of their mean size, HSE06 missed the volumes of 12 dopants in Si, Ge, GaAs and diamond by 20% on average, the pressure shifts of 16 levels in Si, Ge, GaAs and InP by 19%, and the traceless dipoles of 6 defects in Si and diamond by 26%, with every clear sign right. Most of those levels' shifts are largely the band's own. No other host was checked, and so no oxide or nitride."], "members": [{"member": "Al on a site of Si", "note": "In the search this pair lay above its separated parts at every Fermi level, so it isn't bound, and would last only while they can't move.", "HSE06": 8.5, "DD-r²SCAN": 8.0, "r²SCAN": 7.8}, {"member": "B on a site of Si", "note": "In the search this pair lay above its separated parts at every Fermi level, so it isn't bound, and would last only while they can't move.", "HSE06": -14.3, "DD-r²SCAN": -14.5, "r²SCAN": -14.8, "HSEsol": -14.6}, {"member": "Ga on a site of Si", "note": "In the search this pair lay above its separated parts at every Fermi level, so it isn't bound, and would last only while they can't move.", "HSE06": 6.6, "DD-r²SCAN": 5.6, "r²SCAN": 5.4}, {"member": "In on a site of Si", "note": "In the search this pair lay above its separated parts at every Fermi level, so it isn't bound, and would last only while they can't move.", "HSE06": 14.5, "DD-r²SCAN": 13.9, "r²SCAN": 13.8}], "agreement": {"margin": 0.7, "all methods": {"on_each_member's_sign": {"agree": 4, "disagree": 0}, "on_each_pair's_order": {"agree": 6, "disagree": 0}}, "DD-r²SCAN against HSE06": {"on_each_member's_sign": {"agree": 4, "disagree": 0}, "on_each_pair's_order": {"agree": 6, "disagree": 0}, "mean_difference": -0.575, "mean_absolute_difference_as_percent_of_the_mean_size": 5.2, "mean_absolute_difference_in_changes_between_members_as_percent_of_their_mean_size": 2.8}, "r²SCAN against HSE06": {"on_each_member's_sign": {"agree": 4, "disagree": 0}, "on_each_pair's_order": {"agree": 6, "disagree": 0}, "mean_difference": -0.775, "mean_absolute_difference_as_percent_of_the_mean_size": 7.1, "mean_absolute_difference_in_changes_between_members_as_percent_of_their_mean_size": 2.4}}}]}